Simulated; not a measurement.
{"series": "Pairs of Be on a site of Ga with a defect between the sites in β-Ga2O3, at the charge 0", "what_changes": "the partner", "about": "These values are gathered from the members' own records, and the series may have further members that aren't given here. A pair of members is compared in the methods that have both. The methods disagree on it if two put it in opposite orders, each by more than any stated margin, and it's otherwise too close to tell if one is within that margin. Signs are counted likewise. A percentage is null where the mean size is within the margin. Agreement between methods doesn't show that they're right.", "quantities": [{"quantity": "the relaxation volume, in Å³", "methods_and_checks": ["Plane-wave PAW DFT, from supercells' stresses, with each method on its own lattice. Against measurements, and as a share of their mean size, HSE06 missed the volumes of 12 dopants in Si, Ge, GaAs and diamond by 20% on average, the pressure shifts of 16 levels in Si, Ge, GaAs and InP by 19%, and the traceless dipoles of 6 defects in Si and diamond by 26%, with every clear sign right. Most of those levels' shifts are largely the band's own. No other host was checked, and so no oxide or nitride."], "members": [{"member": "an interstitial H", "HSE06": -6.2, "DD-r²SCAN": -5.9, "r²SCAN": -6.1}, {"member": "an interstitial Li", "HSE06": 0.9, "DD-r²SCAN": 1.0, "r²SCAN": 1.2, "HSEsol": 1.1}], "agreement": {"margin": 0.7, "all methods": {"on_each_member's_sign": {"agree": 2, "disagree": 0}, "on_each_pair's_order": {"agree": 1, "disagree": 0}}, "DD-r²SCAN against HSE06": {"on_each_member's_sign": {"agree": 2, "disagree": 0}, "on_each_pair's_order": {"agree": 1, "disagree": 0}, "mean_difference": 0.2, "mean_absolute_difference_as_percent_of_the_mean_size": 5.6, "mean_absolute_difference_in_changes_between_members_as_percent_of_their_mean_size": 2.8}, "r²SCAN against HSE06": {"on_each_member's_sign": {"agree": 2, "disagree": 0}, "on_each_pair's_order": {"agree": 1, "disagree": 0}, "mean_difference": 0.2, "mean_absolute_difference_as_percent_of_the_mean_size": 5.6, "mean_absolute_difference_in_changes_between_members_as_percent_of_their_mean_size": 2.8}}}]}